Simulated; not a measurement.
{"material": "P4₂/mnm TiO₂(101) on C2/c ZnSiO₃(100)", "family": "junctions of semiconductors and insulators", "design": {"substrate": "ZnSiO3", "film": "TiO2", "fit": 1}, "method": "One abrupt interface between two stoichiometric slabs in vacuum, at 0 K, with the film strained to the substrate. Indices are on the axes of each space group's standard setting. Each crystal was relaxed beforehand in r²SCAN+rVV10 in VASP. The learned potential PET-MAD ranked its faces and endings, and with D3 chose the arrangement, and but for magnetic metals and some other magnets set the film's thinning and inner displacements and each slab's far face, which DFT holds as they are. r²SCAN+rVV10 in our DFT code (PAW, 480 eV, dipole correction) relaxed up to 6 Å on each side of the interface, and the same atoms of each slab alone, for up to three pairs of endings. The values are those of the pair with the highest work of separation less the cost of its two cuts, which is the potential's less what the bare slabs gain in DFT. Band edges are those of the unstrained bulk crystals in HSE06, plus any spin–orbit shift from r²SCAN in VASP, lined up by the atoms' potentials in each slab's middle, and followed to the interface along any field there.", "check_against_measurements": {"summary": "The valence offsets were compared with published measurements on 103 pairs, whatever face was measured, and the conduction offsets on 40, many of them derived from measured gaps. They were 0.91 and 0.93 eV off (root mean square). Half of the valence offsets were within 0.38 eV, but 19 missed by over 1 eV, and the worst by 3.9 eV. Sorted afterwards, those with a face that is said to be made neutral by a partly filled plane, or with a warning of a field, did no better than predicting no change, and those with a gap of over 6 eV were about 1.2 eV off. The work and the dipole are unchecked. About a fifth of the library was added after this comparison: most of its magnets, ordered alloys and semimetals, every crystal of over 24 atoms, and those with Pr, Nd or a noble gas.", "properties": {"valence offset": {"bar": "missed, with a mean error in a change of 0.92 eV, against a bar of 0.35 and 1.76 for predicting no change", "least_change_taken_as_resolved": "0.95 eV"}, "conduction offset": {"bar": "missed, with a mean error in a change of 0.70 eV, against a bar of 0.35 and 1.42 for predicting no change", "least_change_taken_as_resolved": "0.95 eV"}}}, "warnings": ["Nothing tests how far the two crystals would react in time, or whether this interface could be grown. Other faces, endings or oxygen contents can give very different values."], "caution": "Some of these results are doubtful; see the notes after them.", "substrate": {"formula": "ZnSiO3", "space_group": "C2/c", "lattice_lengths_A": [9.714, 9.108, 5.284], "face": "(100)", "cells_in_the_ending": 1, "outer_planes_before_relaxing": "Zn₂, O₆ at 1.2 Å, Si₂ at 1.8 Å, Si₂ at 2.8 Å (the cut goes through a plane of Zn₄, and leaves it partly filled, with Zn₂)", "on_the_relaxed_bare_face": "each element's outermost atom lies at a depth of 0.0 Å for Zn, 0.3 Å for O and 1.0 Å for Si", "hse06_gap_eV": 5.55, "r2scan_rvv10_gap_without_spin_orbit_coupling_eV": 4.15, "spin_orbit_coupling_included": true, "bare_ionisation_energy_eV": 7.52, "bare_electron_affinity_eV": 1.97}, "film": {"formula": "TiO2", "space_group": "P4_2/mnm", "lattice_lengths_A": [4.587, 4.587, 2.957], "face": "(101)", "cells_in_the_ending": 1, "outer_planes_before_relaxing": "O₂, Ti₂ at 0.8 Å, O₂ at 1.5 Å, O₂ at 2.5 Å", "on_the_relaxed_bare_face": "each element's outermost atom lies at a depth of 0.0 Å for O and 0.8 Å for Ti", "note": "The lattice lengths are the unstrained crystal's, and the bare levels the strained film's.", "hse06_gap_eV": 3.37, "r2scan_rvv10_gap_without_spin_orbit_coupling_eV": 2.21, "spin_orbit_coupling_included": false, "bare_ionisation_energy_eV": 7.57, "bare_electron_affinity_eV": 4.2}, "fit": "2 cells of TiO₂(101) on 1 of ZnSiO₃(100), with [10-1] along [001], in 48.1 Å² and 176 atoms; the film is strained by −0.7% and −3.2% in the plane and +1.8% along its normal", "values": {"valence_offset_eV": 1.43, "conduction_offset_eV": -0.75, "work_of_separation_J_per_m2": 1.38, "shortest_distance_across_A": 1.92, "interface_dipole_eV": 1.48, "alignment": "straddling (type I), with the lower conduction edge in TiO₂ and the higher valence edge in TiO₂"}, "standard_errors": {}, "definitions": {"valence_offset_eV": "The film's valence edge less the substrate's.", "conduction_offset_eV": "The film's conduction edge less the substrate's.", "work_of_separation_J_per_m2": "The energy to part the interface into two relaxed slabs, with the film still strained.", "shortest_distance_across_A": "The shortest distance between an atom of the substrate and one of the film.", "interface_dipole_eV": "How far joining raises the film's levels against the substrate's, from where a common vacuum level puts them."}, "search": ["the learned potential PET-MAD, with D3's dispersion, relaxed 32 placings, and has a work of separation of 1.40 J/m² for this one", "ZnSiO₃ ends, before relaxing and in one cell of its face, in Zn₂, O₆ at 1.2 Å, Si₂ at 1.8 Å, Si₂ at 2.8 Å (the cut goes through a plane of Zn₄, and leaves it partly filled, with Zn₂)", "TiO₂ ends, before relaxing and in one cell of its face, in O₂, Ti₂ at 0.8 Å, O₂ at 1.5 Å, O₂ at 2.5 Å"], "other_endings": [], "bonding": "shortest distance across 1.92 Å (O–Zn, the film's atom first); contacts within 1.17 times their covalent radii and 0.7 Å of both atoms' shortest: O–Zn 4.2 per nm² at 1.92 Å, Ti–O 4.2 per nm² at 2.11 Å", "structure": {"cell_A": [[5.284, 0.0, 0.0], [0.0, 9.108, 0.0], [0.0, 0.0, 51.2]], "symbols": "Zn Zn O O O O O O Si Si Si Si O O O O O O Zn Zn Zn Zn O O O O O O Si Si Si Si O O O O O O Zn Zn Zn Zn O O O O O O Si Si Si Si O O O O O O Zn Zn Zn Zn O O O O O O Si Si Si Si O O O O O O Zn Zn O O Ti Ti O O O O Ti Ti O O O O Ti Ti O O O O Ti Ti O O O O Ti Ti O O O O Ti Ti O O O O Ti Ti O O O O Ti Ti O O O O Ti Ti O O O O Ti Ti O O O O Ti Ti O O O O Ti Ti O O O O Ti Ti O O O O Ti Ti O O O O Ti Ti O O O O Ti Ti O O", "substrate_atoms": 80, "positions_from_the_learned_potential_A": [[5.17, 0.92, 6.81], [0.04, 6.56, 7.14], [0.85, 2.44, 7.14], [3.46, 6.56, 7.1], [3.38, 0.82, 7.28], [0.7, 8.33, 7.34], [4.05, 4.09, 7.42], [1.33, 5.0, 7.38], [0.3, 3.71, 7.87], [2.95, 5.25, 7.84], [3.31, 0.79, 8.86], [0.71, 8.4, 8.98], [4.83, 0.36, 9.43], [2.2, 8.81, 9.44], [0.36, 3.78, 9.5], [2.96, 5.3, 9.48], [2.93, 2.17, 9.63], [0.28, 6.93, 9.53], [1.37, 5.46, 10.68], [4.0, 3.56, 10.64], [1.35, 2.39, 10.64], [3.98, 6.66, 10.61], [2.46, 6.9, 11.75], [5.1, 2.2, 11.75], [4.99, 5.33, 11.77], [2.35, 3.78, 11.77], [0.68, 8.85, 11.94], [3.32, 0.26, 11.94], [2.15, 8.33, 12.43], [4.79, 0.77, 12.43], [4.99, 5.33, 13.4], [2.35, 3.78, 13.4], [1.17, 4.81, 13.89], [3.81, 4.3, 13.89], [2.14, 8.34, 14.07], [4.78, 0.77, 14.07], [4.68, 6.76, 14.08], [2.04, 2.35, 14.08], [3.12, 0.95, 15.18], [0.48, 8.16, 15.18], [3.12, 6.95, 15.18], [0.48, 2.15, 15.18], [4.2, 2.35, 16.29], [1.56, 6.76, 16.29], [1.45, 0.77, 16.3], [4.09, 8.34, 16.3], [2.42, 4.3, 16.47], [5.07, 4.81, 16.47], [3.89, 3.78, 16.97], [1.25, 5.33, 16.97], [1.45, 0.77, 17.94], [4.09, 8.33, 17.94], [2.91, 0.26, 18.43], [0.27, 8.85, 18.43], [3.91, 3.84, 18.62], [1.27, 5.27, 18.62], [1.14, 2.23, 18.54], [3.78, 6.88, 18.54], [4.87, 5.59, 19.67], [2.23, 3.52, 19.67], [4.96, 2.44, 19.76], [2.32, 6.67, 19.76], [0.7, 6.96, 20.66], [3.35, 2.15, 20.66], [3.44, 5.7, 21.08], [0.8, 3.41, 21.08], [4.02, 8.74, 20.8], [1.38, 0.37, 20.8], [0.26, 8.36, 21.29], [2.91, 0.75, 21.29], [3.58, 5.33, 22.67], [0.93, 3.79, 22.67], [5.14, 4.96, 22.89], [2.49, 4.15, 22.89], [0.21, 8.41, 22.89], [2.86, 0.71, 22.89], [3.25, 6.43, 23.87], [0.61, 2.69, 23.87], [3.67, 8.28, 23.74], [1.03, 0.83, 23.74], [2.45, 7.07, 44.39], [5.09, 6.59, 44.39], [3.63, 5.9, 43.56], [0.99, 7.76, 43.56], [4.66, 8.83, 42.93], [2.02, 0.27, 42.93], [0.89, 7.09, 41.87], [3.53, 6.58, 41.87], [1.96, 5.6, 41.19], [4.6, 8.06, 41.18], [3.08, 8.84, 40.39], [0.44, 0.27, 40.39], [4.61, 7.11, 39.41], [1.97, 6.56, 39.41], [0.44, 5.7, 38.63], [3.08, 7.97, 38.63], [1.55, 8.85, 37.86], [4.19, 0.26, 37.86], [3.06, 7.1, 36.88], [0.42, 6.57, 36.88], [4.17, 5.7, 36.1], [1.53, 7.97, 36.1], [0.0, 8.85, 35.33], [2.64, 0.26, 35.33], [1.51, 7.1, 34.35], [4.15, 6.57, 34.35], [2.62, 5.7, 33.57], [5.26, 7.97, 33.57], [3.73, 8.85, 32.8], [1.09, 0.26, 32.8], [5.24, 7.1, 31.82], [2.6, 6.57, 31.82], [1.07, 5.7, 31.04], [3.71, 7.97, 31.04], [2.16, 8.81, 30.29], [4.8, 0.31, 30.29], [3.72, 7.08, 29.31], [1.03, 6.53, 29.27], [4.77, 5.63, 28.44], [2.19, 7.82, 28.58], [0.61, 8.85, 27.89], [3.25, 0.27, 27.89], [2.14, 7.13, 26.78], [4.76, 6.57, 26.72], [3.06, 5.66, 25.83], [0.49, 8.09, 26.29], [4.43, 8.99, 25.34], [1.79, 0.13, 25.34], [2.45, 2.52, 44.39], [5.09, 2.04, 44.39], [3.63, 1.35, 43.56], [0.99, 3.2, 43.56], [4.66, 4.28, 42.93], [2.02, 4.83, 42.93], [0.89, 2.53, 41.87], [3.53, 2.02, 41.87], [1.96, 1.04, 41.19], [4.6, 3.51, 41.18], [3.08, 4.29, 40.39], [0.44, 4.82, 40.39], [4.61, 2.56, 39.41], [1.97, 2.0, 39.41], [0.44, 1.14, 38.63], [3.08, 3.42, 38.63], [1.55, 4.3, 37.86], [4.19, 4.82, 37.86], [3.06, 2.54, 36.88], [0.42, 2.02, 36.88], [4.17, 1.14, 36.1], [1.53, 3.42, 36.1], [0.0, 4.3, 35.33], [2.64, 4.82, 35.33], [1.51, 2.54, 34.35], [4.15, 2.02, 34.35], [2.62, 1.14, 33.57], [5.26, 3.42, 33.57], [3.73, 4.3, 32.8], [1.09, 4.82, 32.8], [5.24, 2.54, 31.82], [2.6, 2.02, 31.82], [1.07, 1.14, 31.04], [3.71, 3.42, 31.04], [2.16, 4.3, 30.26], [4.8, 4.82, 30.26], [3.68, 2.59, 29.27], [1.08, 2.03, 29.31], [4.84, 1.3, 28.58], [2.12, 3.49, 28.43], [0.52, 4.23, 27.75], [3.17, 4.88, 27.75], [2.12, 2.54, 26.72], [4.78, 1.98, 26.77], [3.13, 1.02, 26.29], [0.42, 3.46, 25.83], [4.18, 4.24, 25.4], [1.54, 4.87, 25.4]], "relaxed_positions_A": [[5.17, 0.92, 6.81], [0.04, 6.56, 7.14], [0.85, 2.44, 7.14], [3.46, 6.56, 7.1], [3.38, 0.82, 7.28], [0.7, 8.33, 7.34], [4.05, 4.09, 7.42], [1.33, 5.0, 7.38], [0.3, 3.71, 7.87], [2.95, 5.25, 7.84], [3.31, 0.79, 8.86], [0.71, 8.4, 8.98], [4.83, 0.36, 9.43], [2.2, 8.81, 9.44], [0.36, 3.78, 9.5], [2.96, 5.3, 9.48], [2.93, 2.17, 9.63], [0.28, 6.93, 9.53], [1.37, 5.46, 10.68], [4.0, 3.56, 10.64], [1.35, 2.39, 10.64], [3.98, 6.66, 10.61], [2.46, 6.9, 11.75], [5.1, 2.2, 11.75], [4.99, 5.33, 11.77], [2.35, 3.78, 11.77], [0.68, 8.85, 11.94], [3.32, 0.26, 11.94], [2.15, 8.33, 12.43], [4.79, 0.77, 12.43], [4.99, 5.33, 13.4], [2.35, 3.78, 13.4], [1.17, 4.81, 13.89], [3.81, 4.3, 13.89], [2.14, 8.34, 14.07], [4.78, 0.77, 14.07], [4.68, 6.76, 14.08], [2.04, 2.35, 14.08], [3.12, 0.95, 15.18], [0.48, 8.16, 15.18], [3.12, 6.95, 15.18], [0.48, 2.15, 15.18], [4.2, 2.35, 16.29], [1.56, 6.76, 16.29], [1.45, 0.77, 16.3], [4.09, 8.34, 16.3], [2.42, 4.3, 16.47], [5.07, 4.81, 16.47], [3.89, 3.78, 16.97], [1.25, 5.33, 16.97], [1.45, 0.77, 17.94], [4.09, 8.33, 17.94], [2.91, 0.26, 18.43], [0.27, 8.85, 18.43], [3.91, 3.84, 18.62], [1.27, 5.27, 18.62], [1.14, 2.23, 18.54], [3.78, 6.87, 18.54], [4.87, 5.59, 19.67], [2.23, 3.52, 19.67], [4.96, 2.44, 19.76], [2.32, 6.67, 19.76], [0.71, 6.96, 20.66], [3.35, 2.16, 20.66], [3.44, 5.7, 21.08], [0.8, 3.41, 21.08], [4.02, 8.74, 20.81], [1.38, 0.37, 20.81], [0.27, 8.36, 21.29], [2.91, 0.75, 21.29], [3.57, 5.33, 22.67], [0.93, 3.79, 22.67], [5.13, 4.96, 22.91], [2.49, 4.15, 22.9], [0.23, 8.39, 22.9], [2.87, 0.72, 22.9], [3.24, 6.43, 23.87], [0.6, 2.69, 23.87], [3.67, 8.28, 23.73], [1.03, 0.84, 23.73], [2.45, 7.07, 44.39], [5.09, 6.59, 44.39], [3.63, 5.9, 43.56], [0.99, 7.76, 43.57], [4.66, 8.83, 42.93], [2.02, 0.27, 42.93], [0.89, 7.09, 41.87], [3.53, 6.58, 41.87], [1.96, 5.6, 41.19], [4.6, 8.06, 41.18], [3.08, 8.84, 40.39], [0.44, 0.27, 40.39], [4.61, 7.11, 39.41], [1.97, 6.56, 39.41], [0.44, 5.69, 38.63], [3.08, 7.97, 38.63], [1.55, 8.85, 37.86], [4.19, 0.26, 37.86], [3.06, 7.1, 36.88], [0.42, 6.57, 36.88], [4.17, 5.69, 36.1], [1.53, 7.97, 36.1], [0.0, 8.85, 35.33], [2.64, 0.26, 35.33], [1.51, 7.1, 34.35], [4.15, 6.57, 34.35], [2.62, 5.69, 33.57], [5.26, 7.97, 33.57], [3.73, 8.85, 32.8], [1.09, 0.26, 32.8], [5.24, 7.1, 31.82], [2.6, 6.57, 31.82], [1.07, 5.69, 31.05], [3.71, 7.97, 31.04], [2.15, 8.81, 30.29], [4.79, 0.31, 30.29], [3.72, 7.09, 29.31], [1.03, 6.52, 29.27], [4.76, 5.62, 28.44], [2.18, 7.82, 28.58], [0.61, 8.85, 27.88], [3.25, 0.27, 27.88], [2.13, 7.14, 26.77], [4.76, 6.57, 26.72], [3.06, 5.66, 25.83], [0.49, 8.08, 26.27], [4.43, 8.99, 25.34], [1.79, 0.12, 25.34], [2.45, 2.52, 44.39], [5.09, 2.03, 44.39], [3.63, 1.35, 43.56], [0.99, 3.2, 43.57], [4.66, 4.28, 42.93], [2.02, 4.83, 42.93], [0.89, 2.53, 41.87], [3.53, 2.02, 41.87], [1.96, 1.04, 41.19], [4.6, 3.51, 41.18], [3.08, 4.29, 40.39], [0.44, 4.82, 40.39], [4.61, 2.56, 39.41], [1.97, 2.0, 39.41], [0.44, 1.14, 38.63], [3.08, 3.42, 38.63], [1.55, 4.3, 37.86], [4.19, 4.82, 37.86], [3.06, 2.54, 36.88], [0.42, 2.02, 36.88], [4.17, 1.14, 36.1], [1.53, 3.42, 36.1], [0.0, 4.3, 35.33], [2.64, 4.82, 35.33], [1.51, 2.54, 34.35], [4.15, 2.02, 34.35], [2.62, 1.14, 33.57], [5.26, 3.42, 33.57], [3.73, 4.3, 32.8], [1.09, 4.82, 32.8], [5.24, 2.54, 31.82], [2.6, 2.02, 31.82], [1.07, 1.14, 31.05], [3.71, 3.42, 31.04], [2.16, 4.29, 30.27], [4.8, 4.82, 30.27], [3.68, 2.59, 29.27], [1.08, 2.02, 29.31], [4.83, 1.29, 28.58], [2.12, 3.49, 28.44], [0.51, 4.22, 27.76], [3.15, 4.9, 27.76], [2.11, 2.54, 26.72], [4.77, 1.97, 26.77], [3.13, 1.03, 26.27], [0.42, 3.45, 25.82], [4.17, 4.24, 25.41], [1.53, 4.87, 25.41]], "largest_force_eV_per_A": 0.06}, "notes_on_the_results": {"warnings": ["ZnSiO₃'s bare levels, and so the dipole, are those of its partly filled plane, and may be far from a real surface's. So may the line-up, where the crystals hardly bond.", "The joined cell has rearranged, moving an atom of Zn in ZnSiO₃ by 2.7 Å, and another search could end elsewhere.", "Alone, the slab of ZnSiO₃ has rearranged, moving an atom of Zn by 2.8 Å, much as in the joined cell. Its bare levels are that slab's, and the work is measured against it."]}, "run_times": ["structure search with the learned potential PET-MAD and D3 (176 atoms): 573 s on 16 vCPUs (AMD EPYC).", "r²SCAN+rVV10 potentials and edges of a bulk crystal in our DFT code, 2 runs (6 to 20 atoms): 4 to 7 s each on 16 vCPUs (AMD EPYC).", "HSE06 band edges of a bulk crystal in our DFT code, 2 runs (6 to 20 atoms): 6 to 13 s each on 16 vCPUs (AMD EPYC).", "r²SCAN+rVV10 relaxation of a slab in our DFT code, 3 runs (80 to 176 atoms): 40 to 255 s each on 16 vCPUs (AMD EPYC, Intel Xeon).", "r²SCAN+rVV10 single point of a slab in our DFT code, 3 runs (80 to 176 atoms): 24 to 114 s each on 16 vCPUs (AMD EPYC, Intel Xeon)."]}